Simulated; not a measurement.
{"material": "Fd-3m Ge(100) on P-4m2 InGaSb₂(001) [zincblende (100)]", "family": "junctions of semiconductors and insulators", "design": {"substrate": "InGaSb2", "film": "Ge", "fit": 1}, "method": "One abrupt interface between two stoichiometric slabs in vacuum, at 0 K, with the film strained to the substrate. Indices are on the axes of each space group's standard setting. Each crystal was relaxed beforehand in r²SCAN+rVV10 in VASP. The learned potential PET-MAD ranked its faces and endings, and with D3 chose the arrangement, and but for magnetic metals and some other magnets set the film's thinning and inner displacements and each slab's far face, which DFT holds as they are. r²SCAN+rVV10 in our DFT code (PAW, 480 eV, dipole correction) relaxed up to 6 Å on each side of the interface, and the same atoms of each slab alone, for up to three pairs of endings. The values are those of the pair with the highest work of separation less the cost of its two cuts, which is the potential's less what the bare slabs gain in DFT. A further search with PET-MAD and D3 then tried InGaSb₂(001) with endings that keep alternate atoms of a plane, as on a chessboard. Its best pair of endings was relaxed in the same way, with its next if that was within 0.5 J/m², unless the potential put them over 1.5 J/m² behind the first search's best. They're ranked against single points of the first search's leading pair on that build, whose relaxed bare film they use where they share it. In that ranking the cuts' costs are from the bare slabs' DFT energies. Any lead of under 0.4 J/m² then counts as a tie, as does one against a further pair that rests on the cost of a slab whose two faces are unlike. Band edges are those of the unstrained bulk crystals in HSE06, plus any spin–orbit shift, lined up by the atoms' potentials in each slab's middle, and followed to the interface along any field there. The spin–orbit shifts of InGaSb₂ are HSE06's own, on that build. They're how far the whole zone's edges move, against the mean potential, when the coupling is turned on. The spin–orbit shifts of Ge are from r²SCAN in VASP.", "check_against_measurements": {"summary": "The valence offsets were compared with published measurements on 103 pairs, whatever face was measured, and the conduction offsets on 40, many of them derived from measured gaps. They were 0.91 and 0.93 eV off (root mean square). Half of the valence offsets were within 0.38 eV, but 19 missed by over 1 eV, and the worst by 3.9 eV. Sorted afterwards, those with a face that is said to be made neutral by a partly filled plane, or with a warning of a field, did no better than predicting no change, and those with a gap of over 6 eV were about 1.2 eV off. The work and the dipole are unchecked. About a fifth of the library was added after this comparison: most of its magnets, ordered alloys and semimetals, every crystal of over 24 atoms, and those with Pr, Nd or a noble gas.", "properties": {"valence offset": {"bar": "missed, with a mean error in a change of 0.92 eV, against a bar of 0.35 and 1.76 for predicting no change", "least_change_taken_as_resolved": "0.95 eV"}, "conduction offset": {"bar": "missed, with a mean error in a change of 0.70 eV, against a bar of 0.35 and 1.42 for predicting no change", "least_change_taken_as_resolved": "0.95 eV"}}}, "known_limit": "Our DFT code often warns that a k-mesh, which is shifted off Γ, lacks the crystal's symmetry. For 107 bulk crystals with that warning, the HSE06 gaps were within 0.1 eV of VASP's. Its effect on the slabs is untested.", "warnings": ["Under this face, InGaSb₂'s ordered cell has planes with unlike shares of In and Ga, where a random alloy's are alike. So its bare levels and the values belong to this ordering and ending, and needn't be the alloy's.", "InGaSb₂ is a small ordered cell, which stands for a crystal whose mixed atoms are usually disordered. Its gap and band edges may differ from a random one's by a few tenths of an eV.", "Nothing tests how far the two crystals would react in time, or whether this interface could be grown. Other faces, endings or oxygen contents can give very different values."], "caution": "Some of these results are doubtful; see the notes after them.", "substrate": {"formula": "InGaSb2", "space_group": "P-4m2", "lattice_lengths_A": [4.445, 4.445, 6.388], "face": "(001)", "cells_in_the_ending": 2, "outer_planes_before_relaxing": "Sb, Ga₂ at 1.5 Å, Sb₂ at 3.0 Å", "on_the_relaxed_bare_face": "each element's outermost atom lies at a depth of 0.0 Å for Sb, 1.7 Å for Ga and 4.8 Å for In", "hse06_gap_eV": 0.08, "r2scan_rvv10_gap_without_spin_orbit_coupling_eV": 0.07, "spin_orbit_coupling_included": true, "bare_ionisation_energy_eV": null, "bare_electron_affinity_eV": null}, "film": {"formula": "Ge", "space_group": "Fd-3m", "lattice_lengths_A": [5.658, 5.658, 5.658], "face": "(100)", "cells_in_the_ending": 1, "outer_planes_before_relaxing": "Ge, Ge at 1.4 Å, Ge at 2.8 Å", "note": "The lattice lengths are the unstrained crystal's, and the bare levels the strained film's.", "hse06_gap_eV": 0.67, "r2scan_rvv10_gap_without_spin_orbit_coupling_eV": 0.44, "spin_orbit_coupling_included": true, "bare_ionisation_energy_eV": 4.44, "bare_electron_affinity_eV": 3.77}, "fit": "5 cells of Ge(100) on 4 of InGaSb₂(001), with [01-3] along [010], in 79.0 Å² and 154 atoms; the film is strained by −0.6% and −0.6% in the plane and +0.7% along its normal", "values": {"valence_offset_eV": 0.04, "conduction_offset_eV": 0.62, "work_of_separation_J_per_m2": null, "shortest_distance_across_A": 2.48, "interface_dipole_eV": null, "alignment": "between types I and II, as the two valence edges are nearly level"}, "standard_errors": {"work_of_separation_J_per_m2": null, "valence_offset_eV": 0.22, "conduction_offset_eV": 0.22, "interface_dipole_eV": null, "shortest_distance_across_A": 0.07}, "definitions": {"valence_offset_eV": "The film's valence edge less the substrate's.", "conduction_offset_eV": "The film's conduction edge less the substrate's.", "work_of_separation_J_per_m2": "The energy to part the interface into two relaxed slabs, with the film still strained.", "shortest_distance_across_A": "The shortest distance between an atom of the substrate and one of the film.", "interface_dipole_eV": "How far joining raises the film's levels against the substrate's, from where a common vacuum level puts them.", "standard_errors": "Rough allowances for tied endings, a field in a slab, charge in r²SCAN's bands or a semimetal's gap on the k-mesh. They aren't statistical, and leave out the method's own error."}, "search": ["InGaSb₂(001) is made neutral by a partly filled outer plane, and ends, before relaxing and in 2 cells of its face, in Sb, Ga₂ at 1.5 Å, Sb₂ at 3.0 Å", "Ge ends, before relaxing and in one cell of its face, in Ge, Ge at 1.4 Å, Ge at 2.8 Å", "InGaSb₂'s indices are on its ordered cell's axes, and its (001) is the (100) face of its parent zincblende", "the far face of Ge, away from the interface, is capped with hydrogen, which the count of atoms includes"], "other_endings": null, "bonding": "shortest distance across 2.48 Å (Ge–Ga, the film's atom first); contacts within 1.17 times their covalent radii and 0.7 Å of both atoms' shortest: Ge–Ga 5.1 per nm² at 2.48–2.51 Å, Ge–Sb 5.1 per nm² at 2.60–2.74 Å", "structure": {"cell_A": [[0.0, 8.889, 0.0], [-8.889, 0.0, 0.0], [0.0, 0.0, 64.0]], "symbols": "Sb In In Sb Sb Ga Ga Sb Sb In In Sb Sb Ga Ga Sb Sb In In Sb Sb Ga Ga Sb Sb In In Sb Sb Ga Ga Sb Sb In In Sb Sb Ga Ga Sb Sb In In Sb Sb Ga Ga Sb Sb In In Sb Sb Ga Ga Sb Sb In In Sb Sb Ga Ga Sb Ge Ge Ge Ge Ge Ge Ge Ge Ge Ge Ge Ge Ge Ge Ge Ge H H Ge Ge Ge Ge Ge Ge Ge Ge Ge Ge Ge Ge Ge Ge Ge Ge H H Ge Ge Ge Ge Ge Ge Ge Ge Ge Ge Ge Ge Ge Ge Ge Ge H H Ge Ge Ge Ge Ge Ge Ge Ge Ge Ge Ge Ge Ge Ge Ge Ge H H Ge Ge Ge Ge Ge Ge Ge Ge Ge Ge Ge Ge Ge Ge Ge Ge H H", "substrate_atoms": 64, "positions_from_the_learned_potential_A": [[-6.67, 4.02, 7.53], [-0.53, 0.08, 9.62], [-8.38, 4.52, 9.6], [-8.87, 6.73, 11.25], [-0.02, 2.29, 11.25], [-2.23, 6.64, 12.74], [-2.22, 2.24, 12.78], [-6.67, 4.44, 14.24], [-2.22, 4.44, 14.24], [0.0, 0.0, 15.95], [0.0, 4.44, 15.95], [0.0, 6.67, 17.66], [0.0, 2.22, 17.66], [-2.22, 6.67, 19.14], [-2.22, 2.22, 19.14], [-6.67, 4.44, 20.63], [-2.22, 4.44, 20.63], [0.0, 0.0, 22.34], [0.0, 4.44, 22.34], [0.0, 6.67, 24.05], [0.0, 2.22, 24.05], [-2.22, 6.67, 25.53], [-2.22, 2.22, 25.53], [-6.67, 4.44, 27.02], [-2.22, 4.44, 27.02], [-0.0, 0.17, 28.77], [-0.02, 4.65, 28.65], [-0.47, 6.77, 30.42], [-8.48, 2.51, 30.36], [-2.7, 6.62, 31.94], [-1.59, 2.22, 32.08], [-2.84, 4.29, 33.22], [-2.23, 8.46, 7.53], [-4.98, 4.52, 9.62], [-3.94, 0.08, 9.6], [-4.43, 2.28, 11.25], [-4.47, 6.74, 11.25], [-6.67, 2.2, 12.74], [-6.67, 6.68, 12.78], [-2.22, 0.0, 14.24], [-6.67, 0.0, 14.24], [-4.44, 4.44, 15.95], [-4.44, 0.0, 15.95], [-4.44, 2.22, 17.66], [-4.44, 6.67, 17.66], [-6.67, 2.22, 19.14], [-6.67, 6.67, 19.14], [-2.22, 0.0, 20.63], [-6.67, 0.0, 20.63], [-4.44, 4.44, 22.34], [-4.44, 0.0, 22.34], [-4.44, 2.22, 24.05], [-4.44, 6.67, 24.05], [-6.67, 2.22, 25.53], [-6.67, 6.67, 25.53], [-2.22, 0.0, 27.02], [-6.67, 0.0, 27.02], [-4.42, 4.33, 28.79], [-4.45, 8.7, 28.71], [-3.85, 1.99, 30.36], [-4.92, 6.56, 30.5], [-6.1, 2.25, 31.66], [-7.28, 6.51, 32.01], [-7.01, 0.13, 32.87], [-0.33, 6.21, 55.51], [-8.32, 7.98, 54.13], [-6.54, 7.09, 52.71], [-7.44, 5.32, 51.29], [-0.32, 6.21, 49.86], [-1.21, 4.43, 48.44], [-8.32, 3.54, 47.01], [-7.43, 5.32, 45.59], [-0.32, 6.21, 44.16], [-8.32, 7.99, 42.74], [-6.55, 7.1, 41.32], [-7.43, 5.32, 39.89], [-0.32, 6.2, 38.46], [-8.38, 7.95, 37.0], [-6.47, 6.94, 35.8], [-7.0, 5.21, 34.14], [-8.16, 5.68, 56.47], [-1.39, 6.75, 56.45], [-2.11, 2.65, 55.51], [-1.21, 4.43, 54.13], [-8.32, 3.54, 52.71], [-0.32, 1.76, 51.29], [-2.1, 2.66, 49.86], [-2.99, 0.88, 48.44], [-1.21, 8.88, 47.01], [-0.32, 1.77, 45.59], [-2.1, 2.66, 44.16], [-1.21, 4.43, 42.74], [-8.32, 3.54, 41.32], [-0.32, 1.77, 39.89], [-2.05, 2.76, 38.46], [-1.15, 4.49, 36.93], [-8.33, 3.52, 35.4], [-0.19, 1.51, 34.02], [-1.05, 2.13, 56.47], [-3.17, 3.19, 56.45], [-5.66, 4.43, 55.51], [-4.77, 6.2, 54.13], [-2.99, 5.32, 52.71], [-3.88, 3.54, 51.29], [-5.66, 4.43, 49.86], [-6.55, 2.66, 48.44], [-4.77, 1.77, 47.01], [-3.88, 3.54, 45.59], [-5.66, 4.43, 44.16], [-4.77, 6.21, 42.74], [-2.99, 5.32, 41.32], [-3.88, 3.54, 39.89], [-5.7, 4.34, 38.51], [-4.71, 6.08, 37.17], [-2.89, 5.55, 35.58], [-5.29, 3.5, 33.63], [-4.6, 3.9, 56.47], [-6.73, 4.97, 56.45], [-7.44, 0.87, 55.51], [-6.54, 2.65, 54.13], [-4.77, 1.76, 52.71], [-5.66, 8.87, 51.29], [-7.43, 0.88, 49.86], [-8.32, 7.99, 48.44], [-6.55, 7.1, 47.01], [-5.66, 8.88, 45.59], [-7.43, 0.88, 44.16], [-6.55, 2.66, 42.74], [-4.77, 1.77, 41.32], [-5.66, 8.88, 39.89], [-7.47, 0.83, 38.45], [-6.67, 2.63, 37.03], [-4.85, 1.91, 35.59], [-5.13, 8.6, 34.63], [-6.38, 0.35, 56.47], [-8.51, 1.41, 56.45], [-3.88, 7.98, 55.51], [-2.99, 0.87, 54.13], [-1.21, 8.87, 52.71], [-2.1, 7.1, 51.29], [-3.88, 7.99, 49.86], [-4.77, 6.21, 48.44], [-2.99, 5.32, 47.01], [-2.1, 7.1, 45.59], [-3.88, 7.99, 44.16], [-2.99, 0.88, 42.74], [-1.21, 8.88, 41.32], [-2.1, 7.1, 39.89], [-3.85, 8.04, 38.43], [-2.99, 1.07, 37.03], [-1.28, 0.06, 35.59], [-2.82, 7.63, 34.21], [-2.82, 7.46, 56.47], [-4.95, 8.52, 56.45]], "relaxed_positions_A": [[-6.67, 4.02, 7.53], [-0.53, 0.08, 9.62], [-8.38, 4.52, 9.6], [-8.87, 6.73, 11.25], [-0.02, 2.29, 11.25], [-2.23, 6.64, 12.74], [-2.22, 2.24, 12.78], [-6.67, 4.44, 14.24], [-2.22, 4.44, 14.24], [0.0, 0.0, 15.95], [0.0, 4.44, 15.95], [0.0, 6.67, 17.66], [0.0, 2.22, 17.66], [-2.22, 6.67, 19.14], [-2.22, 2.22, 19.14], [-6.67, 4.44, 20.63], [-2.22, 4.44, 20.63], [0.0, 0.0, 22.34], [0.0, 4.44, 22.34], [0.0, 6.67, 24.05], [0.0, 2.22, 24.05], [-2.22, 6.67, 25.53], [-2.22, 2.22, 25.53], [-6.67, 4.44, 27.02], [-2.22, 4.44, 27.02], [0.01, 0.15, 28.78], [-0.03, 4.64, 28.66], [-0.44, 6.76, 30.43], [-8.48, 2.5, 30.36], [-2.68, 6.65, 31.96], [-1.58, 2.23, 32.12], [-2.83, 4.3, 33.22], [-2.23, 8.46, 7.53], [-4.98, 4.52, 9.62], [-3.94, 0.08, 9.6], [-4.43, 2.28, 11.25], [-4.47, 6.74, 11.25], [-6.67, 2.2, 12.74], [-6.67, 6.68, 12.78], [-2.22, 0.0, 14.24], [-6.67, 0.0, 14.24], [-4.44, 4.44, 15.95], [-4.44, 0.0, 15.95], [-4.44, 2.22, 17.66], [-4.44, 6.67, 17.66], [-6.67, 2.22, 19.14], [-6.67, 6.67, 19.14], [-2.22, 0.0, 20.63], [-6.67, 0.0, 20.63], [-4.44, 4.44, 22.34], [-4.44, 0.0, 22.34], [-4.44, 2.22, 24.05], [-4.44, 6.67, 24.05], [-6.67, 2.22, 25.53], [-6.67, 6.67, 25.53], [-2.22, 0.0, 27.02], [-6.67, 0.0, 27.02], [-4.41, 4.34, 28.79], [-4.46, 8.72, 28.71], [-3.83, 2.01, 30.37], [-4.89, 6.57, 30.5], [-6.1, 2.25, 31.67], [-7.24, 6.48, 32.01], [-7.01, 0.12, 32.87], [-0.32, 6.2, 55.5], [-8.32, 7.98, 54.12], [-6.54, 7.09, 52.7], [-7.43, 5.31, 51.27], [-0.32, 6.21, 49.85], [-1.21, 4.43, 48.42], [-8.32, 3.54, 47.0], [-7.43, 5.32, 45.57], [-0.32, 6.21, 44.15], [-8.32, 7.98, 42.73], [-6.54, 7.09, 41.3], [-7.43, 5.32, 39.88], [-0.31, 6.18, 38.47], [-8.38, 7.94, 37.01], [-6.48, 6.95, 35.8], [-6.98, 5.2, 34.16], [-8.15, 5.68, 56.45], [-1.39, 6.74, 56.44], [-2.1, 2.64, 55.5], [-1.21, 4.42, 54.12], [-8.32, 3.53, 52.7], [-0.32, 1.76, 51.27], [-2.1, 2.65, 49.85], [-2.98, 0.87, 48.42], [-1.21, 8.87, 47.0], [-0.32, 1.76, 45.57], [-2.1, 2.65, 44.15], [-1.21, 4.43, 42.73], [-8.32, 3.54, 41.3], [-0.32, 1.76, 39.88], [-2.05, 2.75, 38.46], [-1.15, 4.48, 36.93], [-8.33, 3.51, 35.4], [-0.18, 1.48, 34.05], [-1.04, 2.12, 56.45], [-3.17, 3.18, 56.44], [-5.66, 4.42, 55.5], [-4.76, 6.2, 54.12], [-2.98, 5.31, 52.7], [-3.88, 3.53, 51.27], [-5.65, 4.43, 49.85], [-6.54, 2.65, 48.42], [-4.76, 1.76, 47.0], [-3.87, 3.54, 45.57], [-5.65, 4.43, 44.15], [-4.76, 6.21, 42.73], [-2.98, 5.32, 41.3], [-3.87, 3.54, 39.88], [-5.7, 4.33, 38.5], [-4.73, 6.07, 37.17], [-2.9, 5.55, 35.59], [-5.27, 3.49, 33.67], [-4.6, 3.9, 56.45], [-6.72, 4.96, 56.44], [-7.44, 0.87, 55.5], [-6.54, 2.64, 54.12], [-4.76, 1.75, 52.7], [-5.65, 8.87, 51.27], [-7.43, 0.87, 49.85], [-8.32, 7.98, 48.42], [-6.54, 7.09, 47.0], [-5.65, 8.87, 45.57], [-7.43, 0.87, 44.15], [-6.54, 2.65, 42.73], [-4.76, 1.76, 41.3], [-5.65, 8.87, 39.88], [-7.47, 0.83, 38.44], [-6.66, 2.63, 37.02], [-4.83, 1.9, 35.61], [-5.15, 8.6, 34.64], [-6.38, 0.34, 56.45], [-8.5, 1.41, 56.44], [-3.88, 7.98, 55.5], [-2.98, 0.86, 54.12], [-1.21, 8.87, 52.7], [-2.1, 7.09, 51.27], [-3.87, 7.98, 49.85], [-4.76, 6.21, 48.42], [-2.98, 5.32, 47.0], [-2.1, 7.09, 45.57], [-3.87, 7.98, 44.15], [-2.98, 0.87, 42.73], [-1.21, 8.87, 41.3], [-2.1, 7.09, 39.88], [-3.85, 8.02, 38.42], [-2.98, 1.05, 37.04], [-1.28, 0.03, 35.62], [-2.84, 7.64, 34.23], [-2.82, 7.45, 56.45], [-4.95, 8.52, 56.44]], "largest_force_eV_per_A": 0.024}, "notes_on_the_results": {"warnings": ["InGaSb₂'s bare levels, and so the dipole, are those of its partly filled plane, and may be far from a real surface's. So may the line-up, where the crystals hardly bond.", "Spin–orbit coupling may close or invert InGaSb₂'s gap, so its edges may be out by a few tenths of an eV.", "In r²SCAN's narrower gaps the two crystals' bands overlap, so charge that passes between them may make the offsets too small.", "The joined cell has rearranged, moving an atom of Ge in Ge by 1.5 Å, and another search could end elsewhere.", "Alone, the slab of Ge has rearranged, moving an atom of Ge by 1.2 Å. Its bare levels are that slab's, and the work is measured against it.", "Another arrangement ties with the reported one, so its values could have come first.", "The comparison with measurements was made on an earlier build than this pair's runs, and wasn't repeated on theirs.", "The comparison with measurements had no search of the whole zone, and took every spin–orbit shift from r²SCAN, so it doesn't test how the edges of InGaSb₂ are found here."], "why_null": "Values of bare_ionisation_energy_eV, bare_electron_affinity_eV, work_of_separation_J_per_m2, interface_dipole_eV and other_endings that aren't known to be sound are left out."}, "run_times": ["structure search with the learned potential PET-MAD and D3 (154 atoms): 271 s on 16 vCPUs (AMD EPYC).", "r²SCAN+rVV10 potentials and edges of a bulk crystal in our DFT code, 2 runs (2 to 4 atoms): 3 to 4 s each on 16 vCPUs (AMD EPYC).", "HSE06 band edges of a bulk crystal in our DFT code, 2 runs (2 to 4 atoms): 4 to 6 s each on 16 vCPUs (AMD EPYC).", "r²SCAN+rVV10 relaxation of a slab in our DFT code, 5 runs (64 to 154 atoms): 129 to 518 s each on 16 vCPUs (AMD EPYC, Intel Xeon).", "r²SCAN+rVV10 single point of a slab in our DFT code, 2 runs (154 atoms): 318 to 353 s each on 60 vCPUs (Intel Xeon).", "r²SCAN+rVV10 single point of a slab in our DFT code, 3 runs (64 to 90 atoms): 94 to 308 s each on 16 vCPUs (AMD EPYC, Intel Xeon).", "structure search with the learned potential PET-MAD and D3 (154 atoms): 519 s on 16 vCPUs (AMD EPYC).", "r²SCAN+rVV10 single point of a slab in our DFT code, 3 runs (154 atoms): 221 to 555 s each on 32 vCPUs (AMD EPYC, Intel Xeon).", "r²SCAN+rVV10 single point of a slab in our DFT code, 4 runs (64 to 90 atoms): 60 to 209 s each on 16 vCPUs (AMD EPYC, Intel Xeon).", "potentials and band edges of a bulk crystal in our DFT code, in r²SCAN+rVV10, 2 runs (2 to 4 atoms): 7 to 9 s each on 16 vCPUs (AMD EPYC, Intel Xeon).", "r²SCAN+rVV10 relaxation of a slab in our DFT code, 2 runs (154 atoms): 238 to 257 s each on 32 vCPUs (Intel Xeon).", "r²SCAN+rVV10 relaxation of a slab in our DFT code, 2 runs (64 atoms): 154 to 156 s each on 16 vCPUs (AMD EPYC, Intel Xeon).", "energies of bare slabs, with their faces cut and relaxed, in the learned potential PET-MAD with D3, 2 runs (64 atoms): 31 to 42 s each on 4 vCPUs (AMD EPYC).", "HSE06 band edges of InGaSb₂, at listed points and over the zone, in our DFT code (4 atoms): 8 s on 16 vCPUs (AMD EPYC).", "HSE06 band edges of InGaSb₂ over the zone, without and with spin–orbit coupling, each started from r²SCAN, in our DFT code (4 atoms): 70 s on 16 vCPUs (Intel Xeon).", "HSE06 band edges of Ge, at listed points and over the zone, in our DFT code (2 atoms): 8 s on 16 vCPUs (AMD EPYC)."]}